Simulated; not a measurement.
{"material": "Pm-3m TiIr₃(110) on P4₂/mnm SnO₂(110)", "family": "metals on semiconductors and insulators", "design": {"substrate": "SnO2", "film": "TiIr3", "fit": 1}, "method": "One abrupt interface between two stoichiometric slabs in vacuum, at 0 K, with the film strained to the substrate. Indices are on the axes of each space group's standard setting. Each crystal was relaxed beforehand in r²SCAN+rVV10 in VASP. The learned potential PET-MAD ranked its faces and endings, and with D3 chose the arrangement, and but for magnetic metals and some other magnets set the film's thinning and inner displacements and each slab's far face, which DFT holds as they are. r²SCAN+rVV10 in our DFT code (PAW, 480 eV, dipole correction) relaxed up to 6 Å on each side of the interface, and the same atoms of each slab alone, for up to three pairs of endings. The values are those of the pair with the highest work of separation less the cost of its two cuts, which is the potential's less what the bare slabs gain in DFT. Band edges are those of the unstrained bulk crystals in HSE06, plus any spin–orbit shift from r²SCAN in VASP, lined up by the atoms' potentials in each slab's middle, and followed to the interface along any field there.", "check_against_measurements": {"summary": "The barriers were compared with published measurements on 249 pairs, whatever face was measured and with a pair's two barriers related by its measured gap, and were 0.45 eV off for electrons and 0.53 for holes (root mean square), with the largest misses on wide gaps. Their differences between two substrates under one metal beat predicting none, though for electrons only narrowly without the gaps of over 5 eV, but those between two metals on one substrate didn't: they were 0.44 eV off against 0.38, though 70% of those measured at 0.2 eV or more had the right sign. The works were compared with those of 62 pairs, mostly from liquid drops on ceramics or glass and then raised by 28% (the median by which the solid metals' calculated surface energies exceed their liquids' measured surface tensions), and were 0.76 J/m² too high on average, most of all on nitrides, SiC and diamond, and their differences were worse than predicting none (1.04 against 0.54 J/m²). The dipole is unchecked. Where two metals' barriers were calculated to differ by 0.65 eV or more, the measured difference was typically a third of that, so a ranking of metals is the calculation's, and may not hold in real contacts. The 25 electron barriers that were calculated at 0.6 eV or less, with 1.5 eV or more for holes, were 0.5 eV too low on average. About a fifth of the library was added after this comparison: most of its magnets, ordered alloys and semimetals, every crystal of over 24 atoms, and those with Pr, Nd or a noble gas. Eleven electron barriers with those metals, seven of them Cr's, were then 0.77 eV off, or 0.43 without Cr on BN, which was 2.2 eV too low. Three more were stopped unfinished.", "properties": {"electron barrier": {"bar": "missed, with an error in a change of substrate of 0.63 eV, against a bar of 0.40 and 1.31 for predicting no change", "least_change_taken_as_resolved": "0.65 eV"}, "hole barrier": {"bar": "missed, with an error in a change of substrate of 0.80 eV, against a bar of 0.40 and 1.71 for predicting no change", "least_change_taken_as_resolved": "0.8 eV"}}, "failed": {"a barrier's change between two metals on one substrate": "an error of 0.44 eV, against a bar of 0.40 and 0.38 for predicting no change", "work of separation": "an error in a change of 1.04 J/m², against a bar of 0.45 and 0.54 for predicting no change"}}, "known_limit": "Against measurements of liquid metals on crystals with a gap, this method's works of separation did worse than predicting no change. They are those of ideal, clean faces, and can be many times the measured ones, above all on diamond, SiC and nitrides.", "warnings": ["Nothing tests how far the two crystals would react in time, or whether this interface could be grown. Other faces, endings or oxygen contents can give very different values."], "caution": "Some of these results are doubtful; see the notes after them.", "substrate": {"formula": "SnO2", "space_group": "P4_2/mnm", "lattice_lengths_A": [4.752, 4.752, 3.205], "face": "(110)", "cells_in_the_ending": 1, "outer_planes_before_relaxing": "O, Sn₂O₂ at 1.3 Å, O at 2.6 Å", "on_the_relaxed_bare_face": "each element's outermost atom lies at a depth of 0.0 Å for O and 1.2 Å for Sn", "hse06_gap_eV": 2.85, "r2scan_rvv10_gap_without_spin_orbit_coupling_eV": 1.75, "spin_orbit_coupling_included": true, "bare_ionisation_energy_eV": 9.12, "bare_electron_affinity_eV": 6.27}, "film": {"formula": "TiIr3", "space_group": "Pm-3m", "lattice_lengths_A": [3.841, 3.841, 3.841], "face": "(110)", "cells_in_the_ending": 1, "outer_planes_before_relaxing": "TiIr, Ir₂ at 1.4 Å, TiIr at 2.7 Å", "on_the_relaxed_bare_face": "each element's outermost atom lies at a depth of 0.0 Å for Ti and 0.0 Å for Ir", "note": "The lattice lengths are the unstrained crystal's, and the bare levels the strained film's.", "bare_work_function_eV": 4.31}, "fit": "3 cells of TiIr₃(110) on 3 of SnO₂(110), with [1-11] along [1-10], in 64.6 Å² and 168 atoms; the film is strained by +2.2% and +1.0% in the plane and −0.7% along its normal", "values": {"electron_barrier_eV": -0.19, "hole_barrier_eV": 3.05, "work_of_separation_J_per_m2": 2.13, "shortest_distance_across_A": 1.89, "interface_dipole_eV": -1.76}, "standard_errors": {"electron_barrier_eV": 0.2, "hole_barrier_eV": 0.2, "interface_dipole_eV": 0.2}, "definitions": {"electron_barrier_eV": "The substrate's conduction edge less the Fermi level.", "hole_barrier_eV": "The Fermi level less the substrate's valence edge.", "work_of_separation_J_per_m2": "The energy to part the interface into two relaxed slabs, with the film still strained.", "shortest_distance_across_A": "The shortest distance between an atom of the substrate and one of the film.", "interface_dipole_eV": "How far joining raises the film's levels against the substrate's, from where a common vacuum level puts them.", "standard_errors": "Rough allowances for tied endings, a field in a slab, charge in r²SCAN's bands or a semimetal's gap on the k-mesh. They aren't statistical, and leave out the method's own error."}, "search": ["the learned potential PET-MAD, with D3's dispersion, relaxed 32 placings of 2 pairs of endings, and has a work of separation of 2.31 J/m² for this one", "SnO₂ ends, before relaxing and in one cell of its face, in O, Sn₂O₂ at 1.3 Å, O at 2.6 Å", "TiIr₃ ends, before relaxing and in one cell of its face, in TiIr, Ir₂ at 1.4 Å, TiIr at 2.7 Å"], "other_endings": ["in the same DFT with TiIr₃ ending in Ir₂, TiIr at 1.4 Å, Ir₂ at 2.7 Å, which ranks 0.09 J/m² behind: electron barrier −0.09 eV, hole barrier 2.94 eV, dipole −1.43 eV and work of separation 2.03 J/m², with a bare work function of 4.75 eV for TiIr₃ and Ir–O nearest across (its joined cell's furthest atom, of Ir, moved 0.21 Å; less sure, for charge in r²SCAN's own bands and a negative barrier)"], "bonding": "shortest distance across 1.89 Å (Ti–O, the film's atom first); contacts within 1.17 times their covalent radii and 0.7 Å of both atoms' shortest: Ti–O 6.2 per nm² at 1.89–2.18 Å, Ir–O 3.1 per nm² at 2.02–2.24 Å, Ir–Sn 4.6 per nm² at 2.70–2.82 Å", "structure": {"cell_A": [[0.0, 6.72, 0.0], [-9.614, 0.0, 0.0], [0.0, 0.0, 46.08]], "symbols": "O Sn Sn O O O O Sn Sn O O O O Sn Sn O O O O Sn Sn O O O O Sn Sn O O O O Sn Sn O O O O Sn Sn O O O O Sn Sn O O O O Sn Sn O O O O Sn Sn O O O O Sn Sn O O O O Sn Sn O O O O Sn Sn O O O O Sn Sn O O O O Sn Sn O O O O Sn Sn O O O O Sn Sn O O O O Sn Sn O O O Ir Ir Ti Ir Ir Ir Ti Ir Ir Ir Ti Ir Ir Ir Ti Ir Ir Ir Ti Ir Ir Ir Ti Ir Ir Ir Ti Ir Ir Ir Ti Ir Ir Ir Ti Ir Ir Ir Ti Ir Ir Ir Ti Ir Ir Ir Ti Ir Ir Ir Ti Ir Ir Ir Ti Ir Ir Ir Ti Ir", "substrate_atoms": 108, "positions_from_the_learned_potential_A": [[-6.41, 0.0, 6.67], [-6.41, 3.36, 8.1], [-4.81, 6.72, 7.83], [-4.81, 2.11, 7.84], [-4.81, 4.6, 7.84], [-6.41, 6.72, 9.28], [-6.41, 3.36, 10.1], [-6.41, 6.72, 11.33], [-4.81, 3.36, 11.42], [-4.81, 5.4, 11.38], [-4.81, 1.31, 11.37], [-6.41, 3.36, 12.67], [-6.41, 0.0, 13.42], [-6.41, 3.36, 14.73], [-4.81, 0.0, 14.73], [-4.81, 2.05, 14.73], [-4.81, 4.67, 14.73], [-6.41, 0.0, 16.03], [-6.41, 3.36, 16.78], [-6.41, 0.0, 18.09], [-4.81, 3.36, 18.09], [-4.81, 5.41, 18.09], [-4.81, 1.31, 18.09], [-6.41, 3.36, 19.39], [-6.41, 0.0, 20.14], [-6.38, 3.37, 21.43], [-4.82, 0.01, 21.4], [-4.81, 2.06, 21.41], [-4.79, 4.68, 21.49], [-6.36, 0.02, 22.8], [-6.24, 3.26, 23.55], [-6.48, 6.45, 24.84], [-4.84, 3.29, 25.09], [-4.72, 5.33, 24.69], [-4.88, 1.06, 25.4], [-6.89, 3.5, 26.19], [-3.21, 0.0, 6.67], [-3.21, 3.36, 8.1], [-1.6, 6.72, 7.83], [-1.6, 2.11, 7.84], [-1.6, 4.6, 7.84], [-3.2, 6.72, 9.28], [-3.21, 3.36, 10.1], [-3.2, 6.72, 11.33], [-1.6, 3.36, 11.42], [-1.6, 5.4, 11.38], [-1.6, 1.31, 11.37], [-3.2, 3.36, 12.67], [-3.2, 0.0, 13.42], [-3.2, 3.36, 14.73], [-1.6, 0.0, 14.73], [-1.6, 2.05, 14.73], [-1.6, 4.67, 14.73], [-3.2, 0.0, 16.03], [-3.2, 3.36, 16.78], [-3.2, 0.0, 18.09], [-1.6, 3.36, 18.09], [-1.6, 5.41, 18.09], [-1.6, 1.31, 18.09], [-3.2, 3.36, 19.39], [-3.2, 0.0, 20.14], [-3.22, 3.35, 21.46], [-1.59, 0.01, 21.43], [-1.63, 2.07, 21.4], [-1.62, 4.67, 21.53], [-3.24, 0.14, 22.72], [-3.29, 3.19, 23.62], [-3.2, 6.66, 24.69], [-1.58, 3.38, 24.66], [-1.56, 5.46, 24.44], [-1.75, 1.34, 25.05], [-2.55, 4.19, 26.26], [-0.0, 0.0, 6.67], [-0.0, 3.36, 8.1], [-8.01, 6.72, 7.83], [-8.01, 2.11, 7.84], [-8.01, 4.6, 7.84], [-9.61, 6.72, 9.28], [-0.0, 3.36, 10.1], [-0.0, 6.72, 11.33], [-8.01, 3.36, 11.42], [-8.01, 5.4, 11.38], [-8.01, 1.31, 11.37], [0.0, 3.36, 12.67], [0.0, 0.0, 13.42], [0.0, 3.36, 14.73], [-8.01, 0.0, 14.73], [-8.01, 2.05, 14.73], [-8.01, 4.67, 14.73], [0.0, 0.0, 16.03], [0.0, 3.36, 16.78], [0.0, 0.0, 18.09], [-8.01, 3.36, 18.09], [-8.01, 5.41, 18.09], [-8.01, 1.31, 18.09], [0.0, 3.36, 19.39], [0.0, 0.0, 20.14], [-0.01, 3.36, 21.36], [-8.01, 0.02, 21.49], [-7.98, 2.08, 21.5], [-8.01, 4.66, 21.54], [-0.02, 0.15, 22.77], [-0.07, 3.15, 23.37], [-9.6, 0.0, 24.86], [-8.02, 3.26, 24.47], [-8.14, 5.31, 24.45], [-7.92, 1.24, 24.77], [-9.52, 3.27, 25.93], [-1.18, 3.07, 39.41], [-2.83, 0.74, 39.41], [-2.0, 5.27, 38.19], [-0.4, 0.79, 38.2], [-2.81, 0.78, 36.83], [-1.2, 3.03, 36.83], [-0.41, 0.79, 35.5], [-2.01, 5.26, 35.48], [-1.21, 3.03, 34.14], [-2.81, 0.79, 34.14], [-2.01, 5.27, 32.79], [-0.41, 0.79, 32.79], [-2.8, 0.79, 31.42], [-1.2, 3.02, 31.45], [-0.39, 0.8, 30.15], [-2.02, 5.26, 30.13], [-1.22, 2.94, 28.8], [-2.86, 0.81, 28.7], [-1.92, 5.29, 27.65], [-0.48, 0.67, 27.43], [-4.38, 5.31, 39.41], [-6.03, 2.99, 39.41], [-5.21, 0.79, 38.19], [-3.61, 3.03, 38.2], [-6.02, 3.02, 36.83], [-4.4, 5.27, 36.83], [-3.61, 3.03, 35.5], [-5.21, 0.78, 35.48], [-4.41, 5.27, 34.14], [-6.01, 3.03, 34.14], [-5.21, 0.79, 32.79], [-3.61, 3.03, 32.79], [-6.02, 3.03, 31.43], [-4.41, 5.27, 31.42], [-3.63, 3.03, 30.16], [-5.22, 0.78, 30.11], [-4.46, 5.29, 28.69], [-5.95, 3.04, 28.77], [-5.19, 0.8, 27.51], [-3.61, 3.0, 27.5], [-7.59, 0.83, 39.41], [-9.24, 5.23, 39.41], [-8.41, 3.03, 38.19], [-6.81, 5.27, 38.2], [-9.22, 5.26, 36.83], [-7.61, 0.79, 36.83], [-6.82, 5.27, 35.5], [-8.42, 3.02, 35.48], [-7.62, 0.79, 34.14], [-9.22, 5.27, 34.14], [-8.42, 3.03, 32.79], [-6.82, 5.27, 32.79], [-9.21, 5.27, 31.43], [-7.62, 0.78, 31.41], [-6.79, 5.27, 30.14], [-8.4, 3.03, 30.08], [-7.61, 0.78, 28.67], [-9.17, 5.27, 28.73], [-8.4, 3.07, 27.48], [-6.82, 5.35, 27.41]], "relaxed_positions_A": [[-6.41, 0.0, 6.67], [-6.41, 3.36, 8.1], [-4.81, 6.72, 7.83], [-4.81, 2.11, 7.84], [-4.81, 4.6, 7.84], [-6.41, 6.72, 9.28], [-6.41, 3.36, 10.1], [-6.41, 6.72, 11.33], [-4.81, 3.36, 11.42], [-4.81, 5.4, 11.38], [-4.81, 1.31, 11.37], [-6.41, 3.36, 12.67], [-6.41, 0.0, 13.42], [-6.41, 3.36, 14.73], [-4.81, 0.0, 14.73], [-4.81, 2.05, 14.73], [-4.81, 4.67, 14.73], [-6.41, 0.0, 16.03], [-6.41, 3.36, 16.78], [-6.41, 0.0, 18.09], [-4.81, 3.36, 18.09], [-4.81, 5.41, 18.09], [-4.81, 1.31, 18.09], [-6.41, 3.36, 19.39], [-6.41, 0.0, 20.14], [-6.38, 3.37, 21.45], [-4.82, 0.01, 21.42], [-4.81, 2.06, 21.39], [-4.79, 4.67, 21.46], [-6.36, 0.01, 22.78], [-6.26, 3.25, 23.55], [-6.48, 6.46, 24.85], [-4.85, 3.31, 25.11], [-4.74, 5.32, 24.64], [-4.89, 1.07, 25.35], [-6.87, 3.47, 26.23], [-3.21, 0.0, 6.67], [-3.21, 3.36, 8.1], [-1.6, 6.72, 7.83], [-1.6, 2.11, 7.84], [-1.6, 4.6, 7.84], [-3.2, 6.72, 9.28], [-3.21, 3.36, 10.1], [-3.2, 6.72, 11.33], [-1.6, 3.36, 11.42], [-1.6, 5.4, 11.38], [-1.6, 1.31, 11.37], [-3.2, 3.36, 12.67], [-3.2, 0.0, 13.42], [-3.2, 3.36, 14.73], [-1.6, 0.0, 14.73], [-1.6, 2.05, 14.73], [-1.6, 4.67, 14.73], [-3.2, 0.0, 16.03], [-3.2, 3.36, 16.78], [-3.2, 0.0, 18.09], [-1.6, 3.36, 18.09], [-1.6, 5.41, 18.09], [-1.6, 1.31, 18.09], [-3.2, 3.36, 19.39], [-3.2, 0.0, 20.14], [-3.22, 3.34, 21.48], [-1.6, 0.01, 21.46], [-1.62, 2.07, 21.39], [-1.62, 4.67, 21.49], [-3.24, 0.13, 22.73], [-3.29, 3.21, 23.6], [-3.19, 6.64, 24.73], [-1.57, 3.37, 24.65], [-1.55, 5.44, 24.42], [-1.71, 1.34, 24.92], [-2.55, 4.17, 26.25], [-0.0, 0.0, 6.67], [-0.0, 3.36, 8.1], [-8.01, 6.72, 7.83], [-8.01, 2.11, 7.84], [-8.01, 4.6, 7.84], [-9.61, 6.72, 9.28], [-0.0, 3.36, 10.1], [-0.0, 6.72, 11.33], [-8.01, 3.36, 11.42], [-8.01, 5.4, 11.38], [-8.01, 1.31, 11.37], [0.0, 3.36, 12.67], [0.0, 0.0, 13.42], [0.0, 3.36, 14.73], [-8.01, 0.0, 14.73], [-8.01, 2.05, 14.73], [-8.01, 4.67, 14.73], [0.0, 0.0, 16.03], [0.0, 3.36, 16.78], [0.0, 0.0, 18.09], [-8.01, 3.36, 18.09], [-8.01, 5.41, 18.09], [-8.01, 1.31, 18.09], [0.0, 3.36, 19.39], [0.0, 0.0, 20.14], [-0.01, 3.36, 21.37], [-8.01, 0.02, 21.5], [-7.98, 2.08, 21.45], [-8.0, 4.66, 21.5], [-0.01, 0.13, 22.76], [-0.04, 3.19, 23.36], [-9.61, -0.0, 24.89], [-8.02, 3.26, 24.52], [-8.13, 5.3, 24.47], [-7.92, 1.23, 24.74], [-9.54, 3.26, 25.94], [-1.18, 3.07, 39.41], [-2.83, 0.75, 39.41], [-2.0, 5.28, 38.19], [-0.4, 0.79, 38.2], [-2.82, 0.78, 36.83], [-1.2, 3.03, 36.83], [-0.41, 0.79, 35.5], [-2.01, 5.27, 35.48], [-1.21, 3.03, 34.14], [-2.81, 0.79, 34.14], [-2.01, 5.27, 32.79], [-0.41, 0.79, 32.79], [-2.81, 0.8, 31.43], [-1.21, 3.02, 31.45], [-0.4, 0.8, 30.19], [-2.03, 5.26, 30.11], [-1.22, 2.94, 28.8], [-2.86, 0.79, 28.71], [-1.92, 5.32, 27.62], [-0.43, 0.69, 27.46], [-4.38, 5.31, 39.41], [-6.04, 2.99, 39.41], [-5.21, 0.8, 38.19], [-3.61, 3.03, 38.2], [-6.02, 3.02, 36.83], [-4.41, 5.27, 36.83], [-3.61, 3.03, 35.5], [-5.21, 0.79, 35.48], [-4.41, 5.27, 34.14], [-6.01, 3.03, 34.14], [-5.21, 0.79, 32.79], [-3.61, 3.03, 32.79], [-6.02, 3.04, 31.43], [-4.41, 5.27, 31.43], [-3.63, 3.04, 30.18], [-5.22, 0.78, 30.09], [-4.48, 5.29, 28.68], [-5.98, 3.04, 28.76], [-5.18, 0.79, 27.5], [-3.62, 3.0, 27.5], [-7.59, 0.83, 39.41], [-9.24, 5.23, 39.41], [-8.41, 3.04, 38.19], [-6.81, 5.27, 38.2], [-9.23, 5.26, 36.83], [-7.61, 0.79, 36.83], [-6.82, 5.27, 35.5], [-8.42, 3.03, 35.48], [-7.62, 0.79, 34.14], [-9.22, 5.27, 34.14], [-8.42, 3.03, 32.79], [-6.82, 5.27, 32.79], [-9.21, 5.28, 31.44], [-7.62, 0.78, 31.42], [-6.79, 5.27, 30.17], [-8.4, 3.04, 30.09], [-7.61, 0.78, 28.68], [-9.2, 5.29, 28.73], [-8.45, 3.07, 27.52], [-6.83, 5.36, 27.42]], "largest_force_eV_per_A": 0.038}, "notes_on_the_results": {"warnings": ["The Fermi level has reached r²SCAN's own conduction band, whose carriers hold it back, so the barriers are less sure. The edges are read just behind the relaxed atoms.", "A negative barrier's size isn't reliable, since the edges were corrected after the charge had settled, and the k-mesh misses the band's extremum. It means that there is little or no barrier, and that the other is about the gap.", "The crystals have begun to react or mix, and the values include that. These atoms have lost at least half of their shortest bonds to their own crystal, and are bonded to the other: 1 O of SnO₂ (from Sn to Ti)."]}, "run_times": ["structure search with the learned potential PET-MAD and D3 (168 atoms): 447 s on 16 vCPUs (AMD EPYC).", "r²SCAN+rVV10 potentials and edges of a bulk crystal in our DFT code (6 atoms): 6 s on 16 vCPUs (Intel Xeon).", "HSE06 band edges of a bulk crystal in our DFT code (6 atoms): 5 s on 16 vCPUs (AMD EPYC).", "r²SCAN+rVV10 relaxation of a slab in our DFT code, 5 runs (60 to 168 atoms): 56 to 1,812 s each on 16 vCPUs (AMD EPYC, Intel Xeon).", "r²SCAN+rVV10 single point of a slab in our DFT code, 2 runs (168 atoms): 235 to 398 s each on 60 vCPUs (AMD EPYC).", "r²SCAN+rVV10 single point of a slab in our DFT code, 3 runs (60 to 108 atoms): 133 to 156 s each on 16 vCPUs (AMD EPYC, Intel Xeon)."]}